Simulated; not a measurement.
{"property": "segregation of a dopant, solute or vacancy to a planar fault", "host": "GaAs", "host_structure": "zinc-blende", "fault": "antiphase boundary on (1 1 0)", "guest": "Ge on a site of As, at a charge of −1", "series": ["Guests on sites of As at the antiphase boundary on (1 1 0) in zinc-blende GaAs"], "definition": "A segregation energy is that of the cell with the guest at a site, less that with it at the reference, 9.1 Å from the fault's middle. A negative one means that the fault binds the guest. The two elements change places across the boundary, so that as built like atoms bond, as many of each. As the clean fault relaxed, its two sides moved 0.3 Å sideways from the ideal structure's. The cell has a uniform background of opposite charge, and no free carriers. The record is for this charge alone, which needn't be the stable one.", "method": "r²SCAN in VASP 6.6.1, with plane waves and PAW, in a fixed periodic cell of 216 sites, in which the faults lie 18 Å apart and the guest 11.3 Å from its images. The learned potential PET-MAD, which knows no charge, relaxed 20 starts, with the guest or its neighbours pushed off each site. r²SCAN relaxed every atom, from each ideal site, shaken and without symmetry. It took the PAW files As, Ga and Ge_d, and our own optimiser moved the atoms. Any Bader charges are critic2's, on VASP's grid, and any moments are within the PAW spheres. The plane waves had a cutoff of 390 eV, with Gaussian smearing of 0.01 eV, and energies are taken to zero width. The k-mesh was 2×2×1, shifted off Γ. Each final structure was run with and without spin, unless it had closed shells and a gap of over 0.4 eV, and the lower state kept. HSE06 and PBEsol repeated the main sites as single points on r²SCAN's structures, at 390 and 390 eV. The structures were scaled by 1.002 for PBEsol, which brings the pure host to that functional's own volume. HSE06 began from r²SCAN's spin, at the one k-point (¼, ¼, ¼) and with a coarser grid for the orbitals, and its energies add r²SCAN's change from those to its own mesh and grid. There is no spin–orbit coupling, and no vibration or temperature. Neighbours are listed out to 3.00 Å, or to 1.22 times the nearest one's distance if that is more. The clean fault's and the perfect crystal's values are from smaller cells, with their own meshes and cutoffs. VASP's warning BRMIX is harmless where it comes from starting a charged cell with neutral atoms' densities.", "known_errors": "No segregation energy has been checked against a measurement. Wider or longer cells moved ten guests' energies by 0.003 eV (3%) on average, and at most by 0.019. A search with about three times the starts, and harder shakes, changed one of 32 cases drawn at random by over 0.01 eV: an interstitial H, by 0.08. None of those guests had a lone pair. Any checks and tests that are quoted were made in another program, our DFT code, on like cells. On 33 cases in semiconductors, the two programs' segregation energies differed on average by 0.005 eV (2%) in r²SCAN and 0.004 (2%) in HSE06, and at most by 0.04 of 1.5 eV.", "segregation_energy_on_the_site_nearest_the_fault's_middle_eV": {"r2SCAN": -0.349, "HSE06": -0.364, "PBEsol": -0.308}, "agreement": "The methods agree on the sign. They span 0.056, or 16% of their mean size.", "sites": [{"height_ang": -1.05, "segregation_energy_eV": {"r2SCAN": -0.349, "HSE06": -0.364, "PBEsol": -0.308}, "r2SCAN": {"without_the_guest": {"neighbours_ang": "1 As at 2.452, 2 Ga at 2.480, 1 Ga at 2.487"}, "neighbours_ang": "2 Ga at 2.415, 1 Ga at 2.423, 1 As at 2.450", "move_off_the_site_ang": 0.01, "bader_charge_e": -0.1, "gap_on_a_mesh_that_misses_the_band_edges_eV": 1.08}}, {"height_ang": -3.04, "segregation_energy_eV": {"r2SCAN": 0.05, "HSE06": 0.052, "PBEsol": 0.044}, "r2SCAN": {"without_the_guest": {"neighbours_ang": "1 Ga at 2.446, 2 Ga at 2.452, 1 Ga at 2.460"}, "neighbours_ang": "3 Ga at 2.393, 1 Ga at 2.400", "move_off_the_site_ang": 0.02, "bader_charge_e": -0.4, "gap_on_a_mesh_that_misses_the_band_edges_eV": 1.12}}, {"height_ang": -5.02, "segregation_energy_eV": {"r2SCAN": -0.014}, "r2SCAN": {"without_the_guest": {"neighbours_ang": "2 Ga at 2.456, 2 Ga at 2.465"}, "neighbours_ang": "2 Ga at 2.396, 2 Ga at 2.407", "move_off_the_site_ang": 0.0, "bader_charge_e": -0.4, "gap_on_a_mesh_that_misses_the_band_edges_eV": 1.19}}, {"height_ang": -7.05, "segregation_energy_eV": {"r2SCAN": 0.024}, "r2SCAN": {"without_the_guest": {"neighbours_ang": "4 Ga at 2.453"}, "neighbours_ang": "4 Ga at 2.394", "move_off_the_site_ang": 0.01, "bader_charge_e": -0.4, "gap_on_a_mesh_that_misses_the_band_edges_eV": 1.24}}, {"height_ang": 9.05, "role": "the reference", "stands_at_eV": 0.0, "r2SCAN": {"without_the_guest": {"neighbours_ang": "2 Ga at 2.456, 2 Ga at 2.461"}, "neighbours_ang": "2 Ga at 2.396, 2 Ga at 2.404", "move_off_the_site_ang": 0.01, "bader_charge_e": -0.4, "gap_on_a_mesh_that_misses_the_band_edges_eV": 1.28}}], "clean_fault_r2SCAN": {"energy_mJ_per_m2": 497, "expansion_along_the_normal_ang": 0.044, "volume_for_each_site_ang3": 22.86}, "perfect_crystal_r2SCAN": {"space_group": "F-43m (216)", "unstrained_cell_to_which_the_indices_refer": {"a_ang": 5.672, "b_ang": 5.672, "c_ang": 5.672, "alpha": 90.0, "beta": 90.0, "gamma": 90.0}, "bulk_modulus_at_fixed_shape_and_sites_GPa": 74, "unstrained_gap_on_its_own_denser_mesh_eV": 0.98}, "structures_r2SCAN": {"about": "The atoms are those nearest the guest, in Å from it, with z along the fault's normal.", "cell_ang": [[0.0, 11.344, 0.0], [-12.032, 0.0, 0.0], [0.0, 0.0, 36.183]], "at_a_height_of_-1.05_ang": ["Ge 0.000 0.000 0.000", "Ga -1.960 -1.408 0.095", "Ga 1.959 -1.408 0.096", "Ga 0.000 1.500 -1.902", "As 0.000 1.265 2.098", "Ga -1.979 2.716 2.001", "Ga 1.979 2.716 2.001", "As 2.013 -2.733 -1.988", "As -2.013 -2.734 -1.988", "As 0.000 0.109 -3.964", "As -4.007 -0.003 -0.004", "As 4.008 -0.003 -0.004", "Ga 0.000 -0.224 4.050", "Ga -2.023 -2.944 1.955", "Ga 2.023 -2.944 1.955", "As -1.997 2.946 -2.005", "As 1.997 2.946 -2.005"], "at_the_reference": ["Ge 0.000 0.000 0.000", "Ga -1.956 1.383 0.000", "Ga 1.956 1.383 0.001", "Ga 0.000 -1.391 1.959", "Ga 0.000 -1.392 -1.960", "As 4.005 0.010 0.001", "As -4.006 0.010 0.001", "As 2.014 2.840 -1.990", "As -2.016 2.840 -1.990", "As -2.016 2.839 1.992", "As 2.015 2.839 1.992", "As -1.998 -2.843 -2.008", "As -1.997 -2.843 2.009", "As 1.997 -2.844 -2.008", "As 1.997 -2.843 2.009", "As -0.001 -0.011 -4.024", "As 0.000 -0.012 4.025"]}, "run_times": ["r²SCAN relaxation of the perfect crystal, in VASP (2 atoms): 119 s on 16 vCPUs (AMD EPYC).", "a search of a boundary's structures on the learned potential PET-MAD (36 atoms): 44 s on 16 vCPUs (AMD EPYC).", "r²SCAN relaxation of a fault, with single points of it and of the perfect crystal, in VASP (36 atoms): 2,932 s on 32 vCPUs (AMD EPYC).", "a search of a guest's sites and forms on the learned potential PET-MAD (216 atoms): 104 s on 16 vCPUs (AMD EPYC).", "r²SCAN runs of the wide cell without a guest, in VASP, 2 runs (216 atoms): 631 to 3,442 s each on 32 vCPUs (AMD EPYC, Intel Xeon).", "r²SCAN relaxation and single point of a guest at one site, in VASP, 5 runs (216 atoms): 1,673 to 2,882 s each on 32 vCPUs (AMD EPYC, Intel Xeon).", "HSE06 single points on r²SCAN's structures, in VASP, 3 runs (216 atoms): 3,505 to 4,461 s each on 32 vCPUs (AMD EPYC).", "PBEsol search for the perfect crystal's volume, in VASP (2 atoms): 22 s on 16 vCPUs (Intel Xeon).", "PBEsol single points on r²SCAN's structures, in VASP, 3 runs (216 atoms): 304 to 338 s each on 32 vCPUs (AMD EPYC)."]}